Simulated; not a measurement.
{"formula": "La3GaCrS7", "space_group": "P6_3", "property": "effective masses", "method": {"name": "r²SCAN without spin–orbit coupling or phonons, as the bare bands' conductivity masses, averaged over each edge's carriers at 300 K", "program": "The DFT code and BoltzTraP2 26.3.1", "known_error": "We have no test on magnets or on bands as narrow as its electrons' and holes', whose masses depend strongly on the functional, and whose real carriers often hop as small polarons."}, "notes": ["A carrier's mass is the harmonic mean over directions.", "The distance to the next band is the least at one k-point, among the states within 0.1 eV of the edge.", "The moments are held in their order, which a real crystal may have lost at 300 K. Another order, even of nearly the same energy, can halve or double a heavy mass.", "The remaining notes are on the crystal's structure and ground state.", "r²SCAN can choose the wrong magnetic order, or give one to a crystal that really has none."], "caution": "Some of these results are doubtful; see the notes after them.", "values": {"electron_mass_mₑ": 5.5, "electron_masses_by_direction_mₑ": {"in the ab plane": 30, "along c": 2.1}, "electron_density_of_states_mass_mₑ": 7.7, "effective_density_of_conduction_states_at_300_K_per_cm3": 5.3e+20, "distance_to_the_next_conduction_band_of_its_spin_eV": 0.0, "hole_mass_mₑ": 7.9, "hole_masses_by_direction_mₑ": {"in the ab plane": 36, "along c": 3.1}, "hole_density_of_states_mass_mₑ": 7.2, "effective_density_of_valence_states_at_300_K_per_cm3": 4.9e+20, "distance_to_the_next_valence_band_of_its_spin_eV": 0.0}, "structure": {"cell": {"a": 10.251, "c": 6.046}, "sites": [["La", "6c", 0.1391, 0.3739, 0], ["Ga", "2b", "1/3", "2/3", 0.4188], ["Cr", "2a", 0, 0, 0.2884], ["S", "2b", "1/3", "2/3", 0.7878], ["S", "6c", 0.0858, 0.228, 0.539], ["S", "6c", 0.1, 0.5825, 0.2719]], "relaxed_in": "r²SCAN", "starting_structure": "a guess, made by putting other elements into another crystal's structure, and relaxing or resizing it with learned potentials"}, "ground_state": {"method": "r²SCAN", "program": "dft", "energy_above_hull_meV_per_atom": 0, "magnetic_order": "antiferromagnetic"}, "notes_on_the_results": {"notes": ["The gap of these bands, 0.36 eV, is well under HSE06's, 1.71, but HSE06 can overstate the gaps of such compounds, so either may be the nearer.", "The real crystal may be a metal, without these band edges.", "The magnetic cell is twice as large as the crystal's primitive cell. That folds the bands, so the next band can be the same one, brought from another wavevector.", "The remaining notes are on the crystal's structure and ground state.", "In its magnetic order, a distortion shifts atoms by up to 0.01 Å, which is averaged out in the structure that is given.", "Without a U, the gap in r²SCAN of a compound with moments on an open d shell can be several times too narrow."]}, "run_times": {"this_property": ["r²SCAN single point with band energies, 6 runs (48 atoms, 144 k-points, spin-polarised): from 97 s (bands at 2 k-points) to 19 min (bands at 320 k-points) on 16 vCPUs (AMD EPYC), summing to 51 min.", "BoltzTraP2, band interpolation and Boltzmann transport (48 atoms, 8 bands, 119 irreducible k-points): 3 s on 4 vCPUs (AMD EPYC).", "Together these used 14 vCPU-hours."]}}